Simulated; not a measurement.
{"title": "Diffusion of Re through ε-TaN, as an interstitial", "series": ["Guests in ε-TaN, between the sites", "Re in conducting nitrides, between the sites"], "method": "Plane-wave PAW DFT in our DFT code, in a neutral periodic cell of the ideal crystal, of fixed size, at 0 K, with no zero-point energy or spin–orbit coupling. The learned potential PET-OMat-S 1.0 proposed starting structures, and gives none of the values. r²SCAN relaxed them with quicker settings: a 2×2×2 k-mesh, a smearing of 0.2 eV, coarser grids, larger cores for a host's late metals, and plane waves that fade out around 390 eV. r²SCAN's energies are single points at those structures, on a 5×4×4 mesh (interpolated from a coarser one) with that cutoff at 510 eV and a search for lower electronic and magnetic states, and are extrapolated from a smearing of 0.1 eV to none. PBEsol, RPBE and optB86b-vdW gave single points on the coarse mesh, with spin only where r²SCAN has moments and with those structures stretched to each one's own lattice, and take r²SCAN's correction for the mesh. Tantalum has 13 valence electrons.", "search": "The potential found 20 forms and tried 90 paths between them. r²SCAN then made 37 relaxations, screened the saddles that could matter by single points, and made 35 climbing-image elastic bands, from bent starts. No saddle's vibrations were calculated. The search lets the guest push out a host atom that stays near, but adds no other defect to the ideal crystal. This is diffusion through the perfect lattice, while in a real film grain boundaries are often much faster.", "definitions": "The migration barrier is the highest saddle of the lowest path found on which the guest can travel without end, over the defect's lowest form. The highest saddle over the guest's own element is the solution energy plus the barrier. The guest comes from hexagonal close-packed Re. A relaxation volume is by how much the defect would swell the crystal at a fixed shape (which the bulk modulus also assumes), and directions are on the conventional cell's three axes.", "known_errors": "Interstitials' barriers in compounds haven't been checked against measurements. In tests, a final mesh 1.6 times as dense moved 9 barriers by 0.01 eV on average (0.4% of their size, and 0.03 eV at most), and 21 vacancies' formation energies by 0.03 eV on average (1.4% of their size, and 0.13 eV at most). Cells of twice the size moved 14 barriers by 0.09 eV on average (3.0% of their size, and 0.39 eV at most), and 12 vacancies' formation energies by 0.07 eV on average (2.3% of their size, and 0.29 eV at most). VASP in our DFT code's place moved 7 barriers by 0.01 eV on average (0.3% of their size, and 0.02 eV at most), and 4 vacancies' formation energies by 0.01 eV on average (0.3% of their size, and 0.02 eV at most). The search can miss a lower path or form. Of 53 routes that a test searched again, twice as hard and with other potentials, 4 ended with a saddle or a resting form over 0.1 eV lower, and 2 with one that much higher, by up to 23% of the barrier. ", "host": {"name": "ε-TaN", "structure": "the hexagonal ε phase", "space_group": "P-62m (189)", "r²SCAN lattice constants, Å": [5.201, 5.201, 2.909], "r²SCAN bulk modulus, GPa": 324, "supercell": "270 sites, at least 14.55 Å from their images", "formation energy, eV per atom": {"r²SCAN": -1.35, "PBEsol": -1.34, "RPBE": -0.98, "optB86b-vdW": -1.34}, "r²SCAN mean Bader charges, e": {"Ta": 1.72, "N": -1.72}, "r²SCAN chemical potentials, in eV from the pure elements'": {"Ta-rich": {"Ta": 0.0, "N": -2.7}, "N-rich": {"Ta": -2.7, "N": 0.0}}}, "values": {"migration barrier, eV": {"r²SCAN": 2.48, "PBEsol": 2.24, "RPBE": 2.31, "optB86b-vdW": 2.34}, "solution energy, eV": {"r²SCAN": 9.41, "PBEsol": 9.29, "RPBE": 8.85, "optB86b-vdW": 9.06}, "highest saddle over the guest's own element, eV": {"r²SCAN": 11.89, "PBEsol": 11.54, "RPBE": 11.16, "optB86b-vdW": 11.4}, "directions": "That barrier is for travel along [0 0 1] or any equivalent.", "migration barrier in all three dimensions, eV": {"r²SCAN": 3.11, "PBEsol": 3.03, "RPBE": 2.88, "optB86b-vdW": 2.98}, "agreement": "r²SCAN, PBEsol, RPBE and optB86b-vdW put the migration barrier from 2.24 to 2.48 eV, a spread of 10% of r²SCAN's value."}, "rates": {"about": "Each is log₁₀ of a rate in s⁻¹, as ν exp(−E/kT) with that functional's energy. ν is 3.7 THz, the frequency in a sine-shaped well of the limiting hop's r²SCAN height, length and mass. That leaves out the entropy and the number of equivalent hops, which can add two or more decades, and an error of 0.1 eV is 0.75 decades at 400 °C.", "one interstitial's passages over the highest saddle": {"100 °C": {"r²SCAN": -20.9, "PBEsol": -17.7, "RPBE": -18.6, "optB86b-vdW": -19.0}, "400 °C": {"r²SCAN": -6.0, "PBEsol": -4.2, "RPBE": -4.7, "optB86b-vdW": -4.9}, "800 °C": {"r²SCAN": 0.9, "PBEsol": 2.0, "RPBE": 1.7, "optB86b-vdW": 1.6}}}, "the lowest form, in r²SCAN": {"form": "The guest lies off the sites, 0.84 Å from the nearest. Empty or shared sites: N (0.8 Å from the guest), Ta (1.6 Å from the guest). An atom of N (2.1 Å from the guest) lies off the sites, 2.02 Å from an atom of Ta. An atom of Ta (2.3 Å from the guest) lies off the sites, 2.0 Å from an atom of N.", "guest's nearest atoms' distances, Å": {"N": [2.15, 2.23], "Ta": [2.33, 2.36, 2.43, 2.76, 2.76]}, "guest's Bader charge, e": -0.63, "guest's Bader volume, Å³": 17.6, "guest's moment, μB": 0.0, "relaxation volume, Å³": 21.4, "atoms around the guest (x y z from it, Å)": "N -0.79 0.85 1.80; N 0.54 -0.13 -2.16; Ta -2.21 -0.13 0.74; Ta 1.31 1.76 -0.87; Ta 1.27 -1.88 -0.86; Ta 1.16 1.44 2.04; Ta -1.54 -0.12 -2.29; Ta 1.13 -1.67 2.06; N 0.14 2.82 0.61; N 0.10 -2.94 0.65; N 2.77 1.77 0.64; N -2.73 1.85 0.58; Ta -1.48 2.91 -0.84; N 2.74 -1.95 0.63; N -2.68 -2.07 0.63"}, "the highest saddle, in r²SCAN": {"on a hop in which": "an atom of Ta moves 0.68 Å", "that atom's nearest atoms' distances, Å": {"N": [1.94, 2.24, 2.28], "Re": [2.21]}, "guest's nearest atoms' distances, Å": {"N": [1.99, 2.08, 2.08], "Ta": [2.21, 2.58, 2.58]}, "guest's Bader charge, e": -0.12, "guest's Bader volume, Å³": 15.4, "guest's moment, μB": 0.0, "relaxation volume, Å³": 22.3, "atoms around the guest (x y z from it, Å)": "N -1.74 0.97 0.00; N 1.12 1.75 0.00; N 1.69 -1.20 0.00; Ta -0.36 -2.18 0.00; Ta -0.60 2.03 1.48; Ta -0.60 2.03 -1.48; Ta 2.16 0.39 1.46; Ta 2.16 0.39 -1.46; Ta -0.54 -1.18 2.84; Ta -0.54 -1.18 -2.84; N -1.55 0.62 2.89; N -1.55 0.62 -2.89; N 1.52 -1.16 2.89; N 1.52 -1.16 -2.89; Ta -3.15 0.36 1.45; Ta -3.15 0.36 -1.45; N 1.07 1.62 2.91; N 1.07 1.62 -2.91"}, "path": {"about": "Energies here are r²SCAN's with the quicker settings, over form A, which is the lowest with the final ones. These hops can be repeated without end, and each round advances the guest by 2.91 Å along [0 0 1] on average.", "forms": {"A": {"energy, eV": 0.0, "form": "The guest lies off the sites, 0.84 Å from the nearest. Empty or shared sites: N (0.8 Å from the guest), Ta (1.6 Å from the guest). An atom of N (2.1 Å from the guest) lies off the sites, 2.02 Å from an atom of Ta. An atom of Ta (2.3 Å from the guest) lies off the sites, 2.0 Å from an atom of N."}, "B": {"energy, eV": 1.78, "form": "The guest lies off the sites, 1.75 Å from the nearest."}, "C": {"energy, eV": 1.82, "form": "The guest lies off the sites, 0.93 Å from the nearest. Empty or shared site: Ta (0.9 Å from the guest). An atom of Ta (2.3 Å from the guest) lies off the sites, 2.18 Å from an atom of N."}, "D": {"energy, eV": 2.1, "form": "The guest lies off the sites, 1.07 Å from the nearest. Empty or shared site: Ta (1.1 Å from the guest). An atom of Ta (2.2 Å from the guest) lies off the sites, 1.98 Å from an atom of N."}, "E": {"energy, eV": 2.24, "form": "The guest lies off the sites, 1.23 Å from the nearest. Empty or shared site: Ta (1.2 Å from the guest). An atom of Ta (2.2 Å from the guest) lies off the sites, 1.93 Å from an atom of N."}}, "hops": [{"from": "B", "to": "C", "in which": "the guest moves 1.06 Å and an atom of Ta moves 0.93 Å", "top, eV": 2.24}, {"from": "C", "to": "D", "in which": "the guest moves 0.77 Å and an atom of Ta moves 0.71 Å", "top, eV": 2.11}, {"from": "D", "to": "E", "in which": "the guest moves 0.7 Å", "top, eV": 2.34}, {"from": "E", "to": "E", "in which": "an atom of Ta moves 0.68 Å", "top, eV": 2.47}, {"from": "E", "to": "D", "in which": "the guest moves 0.7 Å", "top, eV": 2.34}, {"from": "D", "to": "C", "in which": "the guest moves 0.77 Å and an atom of Ta moves 0.71 Å", "top, eV": 2.11}, {"from": "C", "to": "B", "in which": "the guest moves 1.06 Å and an atom of Ta moves 0.93 Å", "top, eV": 2.24}]}, "run_times": ["r²SCAN relaxation of the perfect supercell, in our DFT code (270 atoms): 568 s on 16 vCPUs (AMD EPYC).", "r²SCAN single points at the full cutoff, on the fine mesh with a search for lower electronic states, and on the coarse mesh, in our DFT code (270 atoms): 63 s on one H200.", "single points in PBEsol, RPBE, optB86b-vdW, in our DFT code (270 atoms): 1,193 s on 8 vCPUs (AMD EPYC).", "relaxations of a reference crystal or molecule in each functional, in our DFT code, 8 runs (1 to 6 atoms): 5 to 84 s each on 8 vCPUs (AMD EPYC, Intel Xeon).", "a search for forms and paths with the learned potential PET-OMat-S 1.0, which only proposes structures (271 atoms): 5,865 s on 8 vCPUs (AMD EPYC).", "a stretch of the search for the lowest path, which is many r²SCAN relaxations and elastic bands, in our DFT code, 2 runs (271 atoms): 1,090 to 2,747 s each on one H100.", "r²SCAN single points at the full cutoff, on the fine mesh with a search for lower electronic states, and on the coarse mesh, in our DFT code, 5 runs (271 atoms): 76 to 197 s each on one H100.", "single points in PBEsol, RPBE, optB86b-vdW, in our DFT code (271 atoms): 119 s on one H100."]}